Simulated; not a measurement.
{"formula": "Ti2MnCo3", "space_group": "P-3m1", "property": "plasma frequency and Fermi velocity", "method": {"name": "r²SCAN", "program": "Our DFT code and BoltzTraP2 26.3.1", "known_error": "In our tests on 28 metals, its plasma frequencies missed the measured ones by 13% in the median and were mostly too high, most of all in the magnets Fe and FeSn, at 1.7 and 2.6 times the measured."}, "notes": ["BoltzTraP2 interpolated the bands from 8394 irreducible k-points. The sums over the Fermi surface are at 300 K, without spin–orbit coupling. The plasma frequency is Drude's, unscreened. All electrons are taken to have one mean free path λ, which isn't calculated. Correlations that make electrons heavier are left out.", "These are the figures of the magnetic order that is given, and can change much with that order.", "The remaining notes are on the crystal's structure and ground state.", "r²SCAN can give a metal moments that are too large, or that the real one lacks, and can choose the wrong order."], "structure": {"cell": {"a": 4.171, "c": 10.197}, "sites": [["Ti", "1a", 0, 0, 0], ["Ti", "1b", 0, 0, 0.5], ["Ti", "2d", "1/3", "2/3", 0.1746], ["Mn", "2d", "1/3", "2/3", 0.6658], ["Co", "2c", 0, 0, 0.2492], ["Co", "2d", "1/3", "2/3", 0.4184], ["Co", "2d", "1/3", "2/3", 0.9185]], "relaxed_in": "r²SCAN", "starting_structure": "a guess, made by putting other elements into another crystal's structure, and relaxing or resizing it with learned potentials"}, "values": {"plasma_frequency_eV": 2.83, "rms_fermi_velocity_1e5_m_per_s": 3.49, "resistivity_times_mean_free_path_1e-16_ohm_m2": 22.7, "lowest_plasma_frequency_eV": 2.55, "highest_plasma_frequency_eV": 2.96, "resistivity_times_mean_free_path_along_best_axis_1e-16_ohm_m2": 21.0, "resistivity_times_mean_free_path_along_worst_axis_1e-16_ohm_m2": 26.8, "spin_polarisation_of_current_percent": 65}, "ground_state": {"method": "r²SCAN", "program": "our DFT code", "energy_above_hull_meV_per_atom": 0, "magnetic_order": "ferrimagnetic"}, "repeats": [{"of": "a sum over the Fermi surface", "report": ["Fermi surface at 300 K, on the structure that our DFT code relaxed, by BoltzTraP2 on VASP's bands in r²SCAN without spin–orbit coupling.", "The plasma frequency is 2.90 eV in the ab plane and 2.49 along c, with a root mean square of 2.77. The root-mean-square velocity is 3.43 × 10⁵ m/s.", "With one mean free path for all electrons, the resistivity times that path is 21.6 × 10⁻¹⁶ Ω m² in the ab plane and 27.9 along c, with a harmonic mean of 23.4.", "The mean plasma frequency is 2.52 eV for the majority spin and 1.15 eV for the minority spin, which add in squares. In this sum the two have 0.26 and 0.06 states per eV and atom, with root-mean-square velocities of 3.45 and 3.32 × 10⁵ m/s. With one relaxation time, the current's spin polarisation is 66%, in favour of the majority spin.", "Each run chooses its own uniform k-mesh, which here has 11,979 points, so part of any difference from another run may be the mesh's."], "run_times": {"this_calculation": ["BoltzTraP2, band interpolation and Boltzmann transport, 4 runs (12 atoms, 12 bands): from 4 s (168 irreducible k-points) to 11 s (1,103 irreducible k-points) on 4 vCPUs, summing to 27 s."]}}], "notes_on_the_results": {"notes": ["The plasma frequency is 2.96 eV in the ab plane and 2.55 along c, with a root mean square of 2.83.", "The resistivity times λ is 21.0 × 10⁻¹⁶ Ω m² in the ab plane and 26.8 along c, with a harmonic mean of 22.7.", "The mean plasma frequency is 2.57 eV for the majority spin and 1.19 eV for the minority spin, which add in squares. In these sums the two spins have 0.26 and 0.06 states per eV and atom, with root-mean-square velocities of 3.51 and 3.40 × 10⁵ m/s. With one relaxation time, the current's spin polarisation is 65%, in favour of the majority spin."]}, "run_times": {"this_property": ["Our DFT code, r²SCAN single point with band energies, 39 runs (12 atoms, 576 k-points, spin-polarised): from 23 s (bands at 68 k-points) to 47 s (bands at 320 k-points) on 16 vCPUs (AMD EPYC), summing to 22 min.", "BoltzTraP2, band interpolation and Boltzmann transport, 5 runs (12 atoms, 12 bands): from 5 s (68 irreducible k-points) to 61 s (2,719 irreducible k-points) on 4 vCPUs (AMD EPYC), summing to 88 s.", "BoltzTraP2, band interpolation and Boltzmann transport (12 atoms, 12 bands, 8,394 irreducible k-points): 4.4 min on 32 vCPUs (AMD EPYC).", "Together these used 8.2 vCPU-hours."]}}